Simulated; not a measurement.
{"property": "how strain changes a point defect's energies", "host": "monoclinic HfO2", "formula": "HfO2", "defect": "S on a site of O paired with a vacancy of O", "symbol": "S_O–v_O", "method": "Plane-wave PAW DFT, in a supercell of 144 sites with one k-point away from Γ, Gaussian smearing of 0.01 eV and no symmetry, at 0 K and without vibrations, dispersion or spin–orbit coupling. Each charge starts from its own lowest site, structure and spin, which a search of many sites, rebonded shapes and random moves had found in r²SCAN and HSE06, without strain and with an older build. HSE06 relaxed the atoms to 0.005 eV/Å without strain, and to 0.01 at each strain of the series. DD-r²SCAN and r²SCAN each moved the atoms again, without strain. Each method has its own lattice and elastic constants, and its cutoff's middle is 510 eV in HSE06, 570 eV in DD-r²SCAN and 570 eV in r²SCAN. DD-r²SCAN is a dielectric-dependent global hybrid on r²SCAN, whose 22.0% of exact exchange is the inverse of r²SCAN's optical permittivity. Each relaxed cell was searched for lower electronic states, with an open shell's net spin held. A strained one starts from the unstrained structure and magnetic order, so another form may come lower under strain. Dipoles come from the stress less the perfect supercell's, averaged over the defect's own symmetry. Charged formation energies have Kumagai and Oba's correction, with r²SCAN's static permittivity and its slope in the strain. Their dipoles take the band edge's own slope, in place of the program's estimated offset.", "known_error": "Against measurements, and as a share of their mean size, HSE06 missed the volumes of 12 dopants in Si, Ge, GaAs and diamond by 20% on average, the pressure shifts of 16 levels in Si, Ge, GaAs and InP by 19%, and the traceless dipoles of 6 defects in Si and diamond by 26%, with every clear sign right. Most of those levels' shifts are largely the band's own. No other host was checked, and so no oxide or nitride.", "definitions": "Strain and stress are positive in tension. The conventional cell's a lies along x and its b in the plane of x and y, and tensors are listed as xx, yy, zz, yz, xz and xy. The elastic dipole is minus the formation energy's slope in the strain, with the atoms' chemical potentials fixed. The relaxation volume is that energy's slope in the pressure, where 1 Å³ is 6.24 meV/GPa. It's the crystal's change of volume at a fixed number of sites. An atom's listed neighbours are only its nearest, and may leave out bonds that are over about a tenth longer. So these volumes and the series leave out the new site that a vacancy's atom may take elsewhere, which its formation volume and enthalpy would include. A charged defect's values depend on where its electrons go, and have the Fermi level tied to the valence band's top unless they name the conduction band. Where a strain splits either edge, dipoles and slopes take its mean, while the series takes the highest valence state and the lowest conduction one. Under biaxial strain the crystal is a film on the named plane with a free face, and under uniaxial stress a bar along the named direction with free sides, both by linear elasticity. The values hold only for the printed form and its copies under the host's symmetry. Any form on an unlike site or along an unlike bond wasn't strained, though it can lie close in energy and have slopes of the other sign.", "notes": ["By the search it can also take the charge -2, +4, +6 and +8, at which it wasn't strained.", "All the methods share a supercell and k-point that needn't have the host's symmetry. Where an unpaired electron has nearly equal orbitals to choose from, that can pick one or turn the dipole."], "host_crystal": {"space_group": "P2_1/c", "a_b_c_Å": {"HSE06": [5.127, 5.174, 5.302], "DD-r²SCAN": [5.102, 5.164, 5.274], "r²SCAN": [5.113, 5.182, 5.295]}, "β_in_HSE06_degrees": 99.6, "volume_per_atom_Å3": {"HSE06": 11.56, "DD-r²SCAN": 11.42, "r²SCAN": 11.53}, "bulk_modulus_GPa": {"HSE06": 209, "DD-r²SCAN": 202, "r²SCAN": 195}, "elastic_constants_in_HSE06_GPa": {"C11": 358, "C12": 180, "C13": 107, "C15": 45, "C22": 421, "C23": 174, "C25": -9, "C33": 305, "C35": 2, "C44": 97, "C46": -11, "C55": 101, "C66": 141}, "band_gap_eV": {"HSE06": 5.72, "DD-r²SCAN": 6.59, "r²SCAN": 4.59}, "gap_under_pressure_meV_per_GPa": {"HSE06": 0.4, "DD-r²SCAN": 7.8, "r²SCAN": 5.4}, "dipole_to_add_per_unit_charge_for_the_conduction_band_in_HSE06_eV": [0.9, 1.7, -2.1, 0.0, -2.7, 0.0]}, "states": [{"charge": 2, "net_spin_μB": 0, "structure_in_HSE06": {"point_group_within_0.1_Å": "1", "in_words": "One S lies between the sites, with 4 Hf at 2.44 to 2.70 Å and 5 O at 2.65 to 2.81 Å. A site of O, which in the perfect crystal has 3 neighbours at a mean 2.08 Å, is empty, with 3 Hf at 2.24 to 2.34 Å from its middle. A site of O, which in the perfect crystal has 3 neighbours at a mean 2.08 Å, is empty, with 3 Hf at 2.15 to 2.30 Å from its middle. The host's other largest moves are Hf by 0.32 Å.", "nearest_atoms_Å": ["S 0.12 0.29 0.26", "Hf 1.53 -1.70 1.42", "Hf -1.58 1.04 1.96", "Hf 2.04 1.41 -1.06", "Hf -0.64 0.99 -3.42", "Hf -1.23 -1.49 -0.71", "O -2.62 -0.20 0.34", "O 0.60 -2.37 -0.40", "O 2.74 -0.13 0.24", "O 0.14 2.17 2.31", "O 0.76 2.93 -0.45"]}, "Bader_charges_and_volumes_in_HSE06": "S -1.22 e and 22.6 Å³; the perfect host's Hf +2.77 e and 9.8 Å³; the perfect host's O -1.39 e and 12.5 Å³", "elastic_dipole_eV": {"HSE06": [12.7, 12.0, 9.9, 3.5, 3.2, 0.5], "DD-r²SCAN": [13.4, 12.9, 9.5, 3.9, 3.2, 0.6], "r²SCAN": [13.2, 12.6, 9.4, 3.7, 3.0, 0.5]}, "relaxation_volume_Å3": {"HSE06": 8.2, "DD-r²SCAN": 8.3, "r²SCAN": 8.6}, "relaxation_volume_with_the_Fermi_level_at_the_conduction_band_Å3": {"HSE06": 8.3, "DD-r²SCAN": 10.8, "r²SCAN": 10.3}, "slopes_of_the_formation_energy": {"meV_per_%_of_biaxial_strain": {"(0 0 1)": {"HSE06": -145, "DD-r²SCAN": -163, "r²SCAN": -158}}, "meV_per_%_of_strain_under_uniaxial_stress": {"[1 0 0]": {"HSE06": -52, "DD-r²SCAN": -58, "r²SCAN": -58}}}}, {"charge": 1, "net_spin_μB": 1, "structure_in_HSE06": {"point_group_within_0.04_Å": "1", "in_words": "One S lies between the sites, with 3 Hf at 2.38 to 2.63 Å, 5 O at 2.75 to 2.85 Å and 1 Hf at 2.94 Å. A site of O, which in the perfect crystal has 3 neighbours at a mean 2.08 Å, is empty, with 3 Hf at 2.17 to 2.32 Å from its middle. A site of O, which in the perfect crystal has 3 neighbours at a mean 2.08 Å, is empty, with 3 Hf at 2.14 to 2.26 Å from its middle. The host's other largest moves are O by 0.36 Å and Hf by 0.32 Å. The largest moments, in μB, are 0.25 on Hf, 0.23 on Hf and 0.15 on Hf.", "nearest_atoms_Å": ["S -0.36 0.43 0.13", "Hf -1.36 -2.63 0.16", "Hf -0.85 0.33 -2.45", "Hf 1.20 -2.21 2.39", "Hf -1.39 2.70 0.27", "Hf 1.93 -0.01 -0.30", "O -2.34 1.55 -1.46", "O 0.93 -0.68 -2.09", "O -2.02 -1.23 -1.31", "O -0.69 2.15 2.27", "O -2.43 -1.09 1.38", "Hf -1.70 0.43 2.75"]}, "Bader_charges_and_volumes_in_HSE06": "S -1.25 e and 21.4 Å³", "elastic_dipole_eV": {"HSE06": [7.2, 11.9, -0.7, 3.3, 2.3, -1.9], "DD-r²SCAN": [7.2, 12.1, -1.6, 3.4, 2.5, -2.0], "r²SCAN": [7.2, 11.6, -1.0, 3.2, 2.3, -1.7]}, "relaxation_volume_Å3": {"HSE06": 2.8, "DD-r²SCAN": 1.7, "r²SCAN": 2.2}, "relaxation_volume_with_the_Fermi_level_at_the_conduction_band_Å3": {"HSE06": 2.9, "DD-r²SCAN": 3.0, "r²SCAN": 3.1}, "slopes_of_the_formation_energy": {"meV_per_%_of_biaxial_strain": {"(0 0 1)": {"HSE06": -189, "DD-r²SCAN": -200, "r²SCAN": -191}}, "meV_per_%_of_strain_under_uniaxial_stress": {"[1 0 0]": {"HSE06": -17, "DD-r²SCAN": -11, "r²SCAN": -15}}}}, {"charge": 0, "net_spin_μB": 0, "structure_in_HSE06": {"point_group_within_0.1_Å": "1", "in_words": "One S has 2 Hf at 2.36 to 2.39 Å, 1 Hf at 2.64 Å, 2 O at 2.68 to 2.74 Å and 1 Hf at 2.86 Å, and lies 0.82 Å from a site of O, which in the perfect crystal has 3 neighbours at a mean 2.08 Å. A site of O, which in the perfect crystal has 3 neighbours at a mean 2.08 Å, is empty, with 2 Hf at 1.88 to 1.99 Å and 1 Hf at 2.22 Å from its middle. The host's other largest moves are O by 0.34 Å.", "nearest_atoms_Å": ["S -0.09 0.62 0.97", "Hf 1.20 0.82 -1.58", "Hf -1.56 -1.66 -1.26", "Hf 1.01 -1.47 0.84", "Hf -2.30 1.46 1.33", "Hf 0.41 0.97 3.54", "O -1.08 3.09 0.73", "O 1.96 -0.24 2.57"]}, "Bader_charges_and_volumes_in_HSE06": "S -1.23 e and 20.5 Å³", "elastic_dipole_eV": {"HSE06": [8.2, 14.3, -3.1, 2.7, 2.7, -8.9], "DD-r²SCAN": [8.7, 14.5, -2.8, 2.8, 2.9, -9.2], "r²SCAN": [8.6, 14.1, -2.5, 2.5, 2.6, -8.7]}, "relaxation_volume_Å3": {"HSE06": 2.4, "DD-r²SCAN": 1.8, "r²SCAN": 2.1}, "slopes_of_the_formation_energy": {"meV_per_%_of_biaxial_strain": {"(0 0 1)": {"HSE06": -243, "DD-r²SCAN": -250, "r²SCAN": -242}}, "meV_per_%_of_strain_under_uniaxial_stress": {"[1 0 0]": {"HSE06": -18, "DD-r²SCAN": -16, "r²SCAN": -19}}}}], "levels": [{"transition": "(+2/+1)", "notes": ["These charges' lowest forms are different centres, on unlike sites, along unlike axes or with their parts exchanged. So this level and its shifts hold only if the defect can move from one to the other."], "above_the_valence_band_eV": {"HSE06": 4.33, "DD-r²SCAN": 4.71, "r²SCAN": 3.47}, "growth_of_its_distance_from_the_valence_band_meV_per_GPa": {"HSE06": -34, "DD-r²SCAN": -41, "r²SCAN": -40}, "growth_of_its_distance_from_the_conduction_band_meV_per_GPa": {"HSE06": 34, "DD-r²SCAN": 49, "r²SCAN": 45}}, {"transition": "(+1/0)", "notes": ["These charges' lowest forms are different centres, on unlike sites, along unlike axes or with their parts exchanged. So this level and its shifts hold only if the defect can move from one to the other."], "above_the_valence_band_eV": {"HSE06": 4.45, "DD-r²SCAN": 4.97, "r²SCAN": 3.7}, "growth_of_its_distance_from_the_valence_band_meV_per_GPa": {"HSE06": -3, "DD-r²SCAN": 0, "r²SCAN": 0}, "growth_of_its_distance_from_the_conduction_band_meV_per_GPa": {"HSE06": 3, "DD-r²SCAN": 7, "r²SCAN": 6}}], "agreement_of_the_methods": "Each of the defect's volumes and slopes has 3 methods. Of the 14 that aren't close to zero, they agree on every sign, and their range is a median 18% of the largest size. They agree on the order of the charges' volumes.", "series_in_HSE06": {"hydrostatic_pressure": {"volume_change_%": [-1.5, 0.0, 1.5], "pressure_GPa": [3.05, 0.0, -3.16], "band_gap_eV": [5.732, 5.718, 5.723], "charge_+2": {"change_in_formation_energy_meV": [156, 0, -170], "the_same_at_the_conduction_band_meV": [183, 0, -161], "mean_distance_from_S_to_its_4_nearest_Hf_Å": [2.551, 2.561, 2.573], "mean_distance_from_an_empty_site_of_O_to_its_neighbours_Å": [2.24, 2.252, 2.266]}, "charge_+1": {"change_in_formation_energy_meV": [43, 0, -73], "the_same_at_the_conduction_band_meV": [57, 0, -68], "mean_distance_from_S_to_its_3_nearest_Hf_Å": [2.5, 2.501, 2.5], "mean_distance_from_an_empty_site_of_O_to_its_neighbours_Å": [2.206, 2.218, 2.232]}, "charge_0": {"change_in_formation_energy_meV": [44, 0, -54], "mean_distance_from_S_to_its_3_nearest_Hf_Å": [2.46, 2.464, 2.466], "mean_distance_from_an_empty_site_of_O_to_its_neighbours_Å": [2.023, 2.03, 2.039]}, "(+2/+1)_between_different_centres_above_the_valence_band_eV": [4.215, 4.328, 4.425], "(+1/0)_between_different_centres_above_the_valence_band_eV": [4.448, 4.448, 4.466]}, "biaxial_strain_on_(0 0 1)": {"strain_%": [-2.0, -1.0, 0.0, 1.0, 2.0], "stress_GPa": [-8.91, -4.41, 0.0, 4.24, 8.28], "volume_change_per_unit_strain": 1.08, "band_gap_eV": [5.882, 5.782, 5.718, 5.67, 5.63], "rise_of_the_valence_top_beyond_its_mean_slope_meV": [-37, -8, 0, -7, -28], "charge_+2": {"change_in_formation_energy_meV": [203, 126, 0, -163, -354], "the_same_at_the_conduction_band_meV": [531, 254, 0, -259, -531], "mean_distance_from_S_to_its_4_nearest_Hf_Å": [2.528, 2.544, 2.561, 2.577, 2.595], "mean_distance_from_an_empty_site_of_O_to_its_neighbours_Å": [2.229, 2.24, 2.252, 2.264, 2.277]}, "charge_+1": {"change_in_formation_energy_meV": [350, 182, 0, -198, -411], "the_same_at_the_conduction_band_meV": [513, 246, 0, -246, -499], "mean_distance_from_S_to_its_3_nearest_Hf_Å": [2.509, 2.502, 2.501, 2.504, 2.509], "mean_distance_from_an_empty_site_of_O_to_its_neighbours_Å": [2.188, 2.202, 2.218, 2.232, 2.248]}, "charge_0": {"change_in_formation_energy_meV": [485, 242, 0, -245, -496], "mean_distance_from_S_to_its_3_nearest_Hf_Å": [2.45, 2.457, 2.464, 2.472, 2.481], "mean_distance_from_an_empty_site_of_O_to_its_neighbours_Å": [1.999, 2.014, 2.03, 2.046, 2.062]}, "(+2/+1)_between_different_centres_above_the_valence_band_eV": [4.474, 4.384, 4.328, 4.293, 4.271], "(+1/0)_between_different_centres_above_the_valence_band_eV": [4.583, 4.508, 4.448, 4.401, 4.363]}, "uniaxial_stress_along_[1 0 0]": {"strain_%": [-1.0, 0.0, 1.0], "stress_GPa": [-2.48, 0.0, 2.59], "volume_change_per_unit_strain": 0.49, "band_gap_eV": [5.737, 5.718, 5.7], "charge_+2": {"change_in_formation_energy_meV": [56, 0, -54], "the_same_at_the_conduction_band_meV": [93, 0, -91], "mean_distance_from_S_to_its_4_nearest_Hf_Å": [2.556, 2.561, 2.566], "mean_distance_from_an_empty_site_of_O_to_its_neighbours_Å": [2.25, 2.252, 2.255]}, "charge_+1": {"change_in_formation_energy_meV": [12, 0, -24], "the_same_at_the_conduction_band_meV": [30, 0, -42], "mean_distance_from_S_to_its_3_nearest_Hf_Å": [2.498, 2.501, 2.505], "mean_distance_from_an_empty_site_of_O_to_its_neighbours_Å": [2.216, 2.218, 2.22]}, "charge_0": {"change_in_formation_energy_meV": [14, 0, -23], "mean_distance_from_S_to_its_3_nearest_Hf_Å": [2.464, 2.464, 2.464], "mean_distance_from_an_empty_site_of_O_to_its_neighbours_Å": [2.029, 2.03, 2.032]}, "(+2/+1)_between_different_centres_above_the_valence_band_eV": [4.284, 4.328, 4.358], "(+1/0)_between_different_centres_above_the_valence_band_eV": [4.45, 4.448, 4.45]}}, "run_times": ["HSE06 relaxation and search for lower states of the perfect supercell, in the DFT code (144 atoms): 42 s on one H200.", "HSE06 relaxation and search for lower states, in the DFT code, 3 runs (143 atoms): 44 to 56 s each on one H100.", "HSE06 relaxations and searches for lower states under strain of the perfect supercell, in the DFT code, 2 runs (144 atoms): 76 to 92 s each on one H200.", "HSE06 relaxations and searches for lower states under strain of the perfect supercell, in the DFT code (144 atoms): 138 s on one H100.", "HSE06 relaxations and searches for lower states under strain, in the DFT code, 3 runs (143 atoms): 292 to 384 s each on one H100.", "DD-r²SCAN relaxation and search for lower states of the perfect supercell, in the DFT code (144 atoms): 56 s on one H200.", "DD-r²SCAN relaxation and search for lower states, in the DFT code, 3 runs (143 atoms): 60 to 79 s each on one H100.", "r²SCAN relaxation and search for lower states of the perfect supercell, in the DFT code (144 atoms): 178 s on 16 vCPUs (AMD EPYC).", "r²SCAN relaxation and search for lower states, in the DFT code, 3 runs (143 atoms): 245 to 688 s each on 16 vCPUs (AMD EPYC 9755, Intel Xeon 6975P-C)."]}